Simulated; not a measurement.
{"formula": "V3Ru4Ge", "space_group": "R-3m", "property": "orbital make-up of the electronic states", "method": {"name": "r²SCAN, with Löwdin's projections of the states", "program": "our DFT code", "known_error": "In our tests on 61 crystals, our DFT code and VASP agreed within 0.05 eV on a centre and 1 point on a share nine times in ten, but another choice of orbitals often changes a share by 10 to 60% of itself, and typically moves a centre by 0.1 eV, or by 0.3 for an early metal's d and 0.7 for a metal's p."}, "notes": ["Our DFT code projects the states on free atoms' orbitals, made orthogonal by Löwdin's method, and our own script averages over energy, so counts and shares are approximate.", "A shell's centre is the mean energy of the middle 80% of its filled states, over all its element's atoms, and its marks are the means around their 10% and 90% points. Its count includes its share of the bonds, so a formally empty shell has one too.", "Energies are from the Fermi level, and states are counted down to −12 eV, or −17 for V 3d, Ge 4s and Ge 4p. A shell may have gaps between its marks, so its centre is a mean and needn't be a level. Weight in a distant band can pull a mark far out, and the centre too.", "Densities of states are of both spins, and are converged to about 5%, except beside narrow peaks and in dips. Those at the Fermi level are averaged over about 0.1 eV, so beside a steep edge they take in its tail.", "The rest of the states lies in shells that aren't named, such as most elements' outer s, or in no orbital, as between the atoms. Most metals' empty p shells aren't projected on, so their neighbours' counts and shares take in part of that weight.", "The remaining notes are on the crystal's structure and ground state.", "r²SCAN can give a metal moments that are too large, or that the real one lacks, and can choose the wrong order."], "structure": {"cell": {"a": 4.212, "c": 20.867}, "sites": [["V", "3a", 0, 0, 0], ["V", "6c", 0, 0, 0.2531], ["Ru", "6c", 0, 0, 0.1257], ["Ru", "6c", 0, 0, 0.3773], ["Ge", "3b", 0, 0, 0.5]], "relaxed_in": "r²SCAN", "starting_structure": "a guess, made by putting other elements into another crystal's structure, and relaxing or resizing it with learned potentials"}, "values": {"filled_shells": {"V 3d": {"electrons_per_atom": 3.8, "centre_eV": -2.74, "lower_mark_eV": -5.1, "upper_mark_eV": -0.3}, "Ru 4d": {"electrons_per_atom": 7.4, "centre_eV": -3.48, "lower_mark_eV": -5.5, "upper_mark_eV": -1.6}, "Ge 4s": {"electrons_per_atom": 1.3, "centre_eV": -10.43, "lower_mark_eV": -11.4, "upper_mark_eV": -4.4}, "Ge 4p": {"electrons_per_atom": 2.9, "centre_eV": -5.0, "lower_mark_eV": -6.8, "upper_mark_eV": -1.7}}, "states_at_the_fermi_level_per_eV_per_atom": 0.74, "mean_states_per_eV_per_atom_in_ranges_from_the_fermi_level": {"−1.5 to 0 eV": 0.53, "−0.3 to 0 eV": 0.69, "0 to 0.3 eV": 0.8, "0 to 1.5 eV": 1.61}, "shares_at_the_fermi_level_percent": {"V 3d": 67, "Ru 4d": 29, "the rest": 2}, "states_at_the_fermi_level_per_eV_per_atom_of_its_element": {"V 3d": 1.33, "Ru 4d": 0.44, "Ge 4s": 0.015, "Ge 4p": 0.03}}, "ground_state": {"method": "r²SCAN", "program": "our DFT code", "energy_above_hull_meV_per_atom": 2, "magnetic_order": "ferromagnetic"}, "notes_on_the_results": {"notes": ["Within 1.5 eV of the Fermi level the density of states, per eV and atom and averaged over about 0.1 eV, is highest (2.11) at +0.85 eV. Within 1.5 eV of the Fermi level it is lowest (0.17) at −0.70 eV."]}, "run_times": {"this_property": ["Our DFT code, r²SCAN single point with density of states (8 atoms, 10×10×10 k-mesh, 18×18×18 k-mesh for the density of states, spin-polarised): 82 s on 16 vCPUs (AMD EPYC)."]}}